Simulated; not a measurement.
{"formula": "Y2AuGe3", "space_group": "Fmmm", "property": "orbital make-up of the electronic states", "method": {"name": "r²SCAN, with Löwdin's projections of the states", "program": "our DFT code", "known_error": "In our tests on 61 crystals, our DFT code and VASP agreed within 0.05 eV on a centre and 1 point on a share nine times in ten, but another choice of orbitals often changes a share by 10 to 60% of itself, and typically moves a centre by 0.1 eV, or by 0.3 for an early metal's d and 0.7 for a metal's p."}, "notes": ["Our DFT code projects the states on free atoms' orbitals, made orthogonal by Löwdin's method, and our own script averages over energy, so counts and shares are approximate.", "A shell's centre is the mean energy of the middle 80% of its filled states, over all its element's atoms, and its marks are the means around their 10% and 90% points. Its count includes its share of the bonds, so a formally empty shell has one too.", "Energies are from the Fermi level, and states are counted down to −12 eV, or −17 for Y 4d, Ge 4s and Ge 4p. A shell may have gaps between its marks, so its centre is a mean and needn't be a level. Weight in a distant band can pull a mark far out, and the centre too.", "Densities of states are of both spins, and are converged to about 5%, except beside narrow peaks and in dips. Those at the Fermi level are averaged over about 0.1 eV, so beside a steep edge they take in its tail.", "The rest of the states lies in shells that aren't named, such as most elements' outer s, or in no orbital, as between the atoms. Most metals' empty p shells aren't projected on, so their neighbours' counts and shares take in part of that weight.", "The d shell of Y is wide enough to take in part of the neighbours' states, so its weight in the filled states and at the Fermi level can be too high.", "These states are calculated without spin–orbit coupling, which would split Au 5d."], "structure": {"cell": {"a": 8.178, "b": 8.43, "c": 14.698}, "sites": [["Y", "8f", 0.25, 0.25, 0.25], ["Y", "8g", 0.2444, 0, 0], ["Au", "8i", 0, 0, 0.3325], ["Ge", "8i", 0, 0, 0.1651], ["Ge", "16m", 0, 0.2496, 0.4175]], "relaxed_in": "r²SCAN", "starting_structure": "a guess, made by putting other elements into a known structure and scaling its cell"}, "values": {"filled_shells": {"Y 4d": {"electrons_per_atom": 2.2, "centre_eV": -2.71, "lower_mark_eV": -8.4, "upper_mark_eV": -0.4}, "Au 5d": {"electrons_per_atom": 9.5, "centre_eV": -6.04, "lower_mark_eV": -7.2, "upper_mark_eV": -4.5}, "Ge 4s": {"electrons_per_atom": 1.3, "centre_eV": -9.87, "lower_mark_eV": -12.3, "upper_mark_eV": -4.2}, "Ge 4p": {"electrons_per_atom": 3.0, "centre_eV": -4.03, "lower_mark_eV": -8.4, "upper_mark_eV": -1.5}}, "states_at_the_fermi_level_per_eV_per_atom": 0.3, "mean_states_per_eV_per_atom_in_ranges_from_the_fermi_level": {"−1.5 to 0 eV": 0.32, "−0.3 to 0 eV": 0.28, "0 to 0.3 eV": 0.39, "0 to 1.5 eV": 0.48}, "shares_at_the_fermi_level_percent": {"Y 4d": 62, "Ge 4p": 18, "Ge 4s": 7, "Au 5d": 4, "the rest": 9}, "states_at_the_fermi_level_per_eV_per_atom_of_its_element": {"Y 4d": 0.57, "Au 5d": 0.076, "Ge 4s": 0.041, "Ge 4p": 0.11}}, "ground_state": {"method": "r²SCAN", "program": "our DFT code", "energy_above_hull_meV_per_atom": 67, "magnetic_order": "none"}, "notes_on_the_results": {"notes": ["Within 1.5 eV of the Fermi level the density of states, per eV and atom and averaged over about 0.1 eV, is highest (0.60) at +0.75 eV. Within 1.5 eV of the Fermi level it is lowest (0.23) at −1.05 eV."]}, "run_times": {"this_property": ["Our DFT code, r²SCAN single point with density of states (12 atoms, 7×7×7 k-mesh, 12×12×12 k-mesh for the density of states): 34 s on 16 vCPUs (AMD EPYC)."]}}